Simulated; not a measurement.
{"series": "The size of an interstitial C in crystals with a gap, at the charge +1", "what_changes": "the host", "about": "These values are gathered from the members' own records, and the series may have further members that aren't given here. A pair of members is compared in the methods that have both. The methods disagree on it if two put it in opposite orders, each by more than any stated margin, and it's otherwise too close to tell if one is within that margin. Signs are counted likewise. A percentage is null where the mean size is within the margin. Agreement between methods doesn't show that they're right.", "quantities": [{"quantity": "the relaxation volume with the Fermi level tied to the conduction band's edge, in Å³", "methods_and_checks": ["Plane-wave PAW DFT, from supercells' stresses, with each method on its own lattice. Against measurements, and as a share of their mean size, HSE06 missed the volumes of 12 dopants in Si, Ge, GaAs and diamond by 20% on average, the pressure shifts of 16 levels in Si, Ge, GaAs and InP by 19%, and the traceless dipoles of 6 defects in Si and diamond by 26%, with every clear sign right. Most of those levels' shifts are largely the band's own. No other host was checked, and so no oxide or nitride."], "members": [{"member": "3C-SiC", "HSE06": 11.4, "DD-r²SCAN": 11.5, "r²SCAN": 11.6}, {"member": "4H-SiC", "HSE06": 12.1, "DD-r²SCAN": 12.3, "r²SCAN": 12.4}, {"member": "SiGe ordered as zinc blende", "HSE06": 8.0, "DD-r²SCAN": 8.4, "r²SCAN": 8.4}, {"member": "diamond", "HSE06": 11.1, "DD-r²SCAN": 11.3, "r²SCAN": 11.5}, {"member": "germanium", "note": "This volume may depend on the supercell."}, {"member": "monoclinic HfO2", "HSE06": 3.6, "DD-r²SCAN": 4.3, "r²SCAN": 4.4}, {"member": "silicon", "HSE06": 6.6, "DD-r²SCAN": 6.8, "r²SCAN": 6.7}, {"member": "wurtzite AlN", "HSE06": 20.2, "DD-r²SCAN": 20.2, "r²SCAN": 20.2}, {"member": "zinc-blende GaAs", "HSE06": 33.7, "DD-r²SCAN": 33.3, "r²SCAN": 33.2}]}]}